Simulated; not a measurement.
{"reaction": "Mo(CH3)Cl4 + Al(CH3)3 → Mo(CH3)2Cl3 + Al(CH3)2Cl", "what": "Exchange of ligands in the gas: Cl on Mo changes places with CH3 on the Al of Al(CH3)3.", "about": "One reaction of two uncharged molecules in the gas. The first is a precursor for atomic layer or chemical vapour deposition, a fragment of one or the product of its earlier exchanges, and the other a co-reactant, etchant, by-product or radical that it may meet. Such reactions run where doses overlap, and are only analogues of those on a surface. The reaction was listed by rule, so the same pair may react faster in another way, and its molecules may never have been made. Each is taken as a monomer, though some, such as BH3 and many of Al's, dimerise. Formulas show which atoms are joined, and no multiple bonds.", "method": {"program": "PySCF 2.15.1, in Gaussian basis sets with density fitting. Elements beyond Kr have scalar-relativistic core potentials, and lighter ones no relativity.", "search": "The learned potential OrbMol-v2 searched each molecule's shapes, conformers and spins. It sought the path from random guesses with the bonds half made, and by drawing the free molecules together, and followed each saddle down on both sides. Isomers of one complex are taken to interconvert freely.", "structures": "The lowest few forms of each molecule and the lowest path's saddles were relaxed in ωB97X-D3(BJ), in def2-TZVP with def2-SVP on C and H. So were that path's intermediates, and the reactants' complex and the deepest one where the potential binds them by over 34 kJ/mol, in one whole spin. That functional also gave the harmonic vibrations (by finite differences), the dipoles, the Mayer bond orders and the Hirshfeld charges, whose free atoms are spherical, spin-restricted Hartree–Fock ones.", "energies": "Single points on those structures in def2-TZVPD, with no counterpoise correction. ωB97M-V is the main method, and each molecule has the spin that is lowest in it. Open shells are unrestricted, and so is a singlet saddle, pair's complex or molecule with a partly filled d shell, where ωB97X-D3(BJ) finds that lower. Those states were tested for stability only in that functional, from which the others start. The d⁰ molecules of Cr, Ru and Os were tested too, unless a doubt says otherwise, but are taken as open shells only where all four functionals prefer that by 8 kJ/mol or more, since exact exchange favours it. Other singlet molecules are restricted and untested. r²SCAN has no exact exchange, and usually puts barriers too low. Spin–orbit coupling is left out, but for the levels of free O, OH and halogen atoms, which are from separate first-order PBE0 runs in our DFT code.", "CCSD(T)": "On restricted Hartree–Fock orbitals with a frozen core, in def2-TZVPP, plus MP2's change on going to def2-QZVPP. It isn't extrapolated to a complete basis. Transition metals' outer s and p shells, and the d shells of Ga to Br and In to I, are correlated in these valence bases with no counterpoise correction, which overbinds their saddles and complexes (by up to 26 kJ/mol, or 39%, in a few tests in MP2).", "thermal_terms": "Ideal gases at 1 bar, of rigid rotors with unscaled harmonic vibrations, each in one conformer. The entropy of modes under about 100 cm⁻¹ is damped by Grimme's formula. All the methods share these terms.", "rates": "Transition-state theory from the free reactants over each saddle, with Eckart's tunnelling. That is in series with their meeting, as hard spheres 5 Å across, and with the products' parting, by detailed balance with such a meeting (or for a single product, with its falling apart at kT/h). They're forward rates, in the limit of high pressure, with any complex in a steady state. An error of 10 kJ/mol changes one eightfold at 300 °C. The shared entropies' error can be tenfold too, and isn't in the spread."}, "known_errors": ["Against measurements on small molecules, ωB97M-V missed three of our five marks. Its reaction enthalpies are off by 7 kJ/mol on average (8%) in 27 cases with no transition metal, which passed, and by 20 (24%) in 14 with one, which missed. Its 16 rates of abstraction are off threefold on average, which passed. Its 12 other rates are off twentyfold, and their changes between like cases by 106%, which missed. The worst are its only two of transition metals: Ti(NMe2)4 with NH3 is ten million times too slow, for no known reason, and Fe(CO)4 with H2, which changes spin, 20,000 times too fast. Its 20 activation energies are off by 7 kJ/mol (42%), which missed. In that order CCSD(T), which lacks that Ti case, is off by 6%, 16%, elevenfold, eightfold and 21%. Four more cases have no calculated rate. Nearly all the rates are of silanes and germanes, and none is of Mo, W, Ru, Rh or Ir, nor of an exchange between centres, a silylation, an addition to an oxo or a transfer of O.", "In 47 random cases with a rate, most of them small, a separate search from other random starts gave one over ten times higher in 1 (2%), by 300,000 times, and over ten times lower in 2.", "DFT refines only the potential's lowest saddle for a stage, unless that fails. "], "molecules": {"Mo(CH3)Cl4": {"spin": "doublet", "reacting_bonds": ["Mo–Cl 2.24 Å, order 1.11"], "charges_e": ["Mo +0.66"], "dipole_D": 2.07, "symmetry_number": 1}, "Al(CH3)3": {"spin": "singlet", "reacting_bonds": ["Al–C 1.96 Å, order 1.05"], "dipole_D": 0.01, "symmetry_number": 6}, "Mo(CH3)2Cl3": {"spin": "doublet", "reacting_bonds": ["Mo–C 2.09 Å, order 1.11"], "charges_e": ["Mo +0.66"], "dipole_D": 0.54, "symmetry_number": 2}, "Al(CH3)2Cl": {"spin": "singlet", "reacting_bonds": ["Al–Cl 2.11 Å, order 1.14"], "charges_e": ["Al +0.58"], "dipole_D": 2.18, "symmetry_number": 2}}, "reaction_enthalpy_at_298_K_kJ_mol": {"ωB97M-V": -91.0, "PW6B95-D3(BJ)": -83.6, "PBE0-D3(BJ)": -85.0, "r²SCAN-D4": -81.1, "CCSD(T)": -92.1, "range": "11.0 kJ/mol, 13% of their mean size", "signs": "agree"}, "of_which_zero_point_kJ_mol": 4.6, "reaction_entropy_at_298_K_J_mol_K": -6.8, "ωB97M-V_reaction_free_energy_at_1_bar_kJ_mol": {"100 °C": -89.1, "200 °C": -89.2, "300 °C": -89.5, "400 °C": -89.8}, "paths": [{"whole_spin": "doublet", "tries": 128, "path": "The lowest found. A lower one may exist.", "stages": [{"no_barrier": "On the potential the free reactants can fall together into an intermediate with both the old and the new bonds with no barrier. ωB97X-D3(BJ) single points at 23 places on that approach, from +7 to -60 kJ/mol over those molecules in their lowest spins, show none over 4 kJ/mol, though one between two of them wouldn't show, and that functional and basis tend to bind more than ωB97M-V does."}, {"saddle_between": "an intermediate with both the old and the new bonds and the products' complex, by descents in DFT", "imaginary_mode_cm-1": "41i", "enthalpy_over_the_free_reactants_at_298_K_kJ_mol": {"ωB97M-V": -77.3, "PW6B95-D3(BJ)": -74.5, "PBE0-D3(BJ)": -70.6, "r²SCAN-D4": -63.3, "range": "14.0 kJ/mol, 20% of their mean size", "signs": "agree"}, "of_which_zero_point_kJ_mol": 8.7, "entropy_at_298_K_J_mol_K": -193.3, "parting": ["Mo–Cl 3.38 Å, order 0.12", "Al–C 2.76 Å, order 0.14"], "forming": ["Mo–C 2.14 Å, order 1.04", "Al–Cl 2.13 Å, order 1.05"], "charge_on_the_first_reactants_atoms_e": -0.11, "spin_on_them": 1.01, "structure_Å": "Mo 0.00 0.00 0.00; C -1.56 -0.08 -1.41; H -1.62 -1.02 -1.98; H -2.41 -0.01 -0.71; H -1.58 0.79 -2.08; Cl -0.51 -1.63 1.39; Cl 0.69 2.48 -2.18; Cl 2.17 0.58 0.44; Cl -0.89 1.92 0.77; Al 1.81 1.18 -3.43; C 0.89 0.52 -5.01; H 1.07 1.20 -5.86; H -0.20 0.46 -4.86; H 1.26 -0.48 -5.32; C 3.72 1.09 -3.11; H 3.96 1.19 -2.04; H 4.23 1.91 -3.64; H 4.16 0.15 -3.47; C 0.92 -0.81 -1.75; H 1.99 -0.57 -1.85; H 0.89 -1.87 -1.40; H 0.38 -0.78 -2.70"}], "lowest_complexes_found": [{"what": "the products' complex", "enthalpy_over_the_free_reactants_at_298_K_kJ_mol": {"ωB97M-V": -157.2, "PW6B95-D3(BJ)": -155.9, "PBE0-D3(BJ)": -150.8, "r²SCAN-D4": -142.4, "range": "14.8 kJ/mol, 10% of their mean size", "signs": "agree"}, "entropy_at_298_K_J_mol_K": -202.3, "parting": ["Mo–Cl 2.62 Å, order 0.57", "Al–C 3.65 Å, order 0.00"], "forming": ["Mo–C 2.10 Å, order 1.12", "Al–Cl 2.26 Å, order 0.66"], "other_bonds_between_the_two": ["Cl–Al 2.30 Å, order 0.59"], "charge_on_the_first_reactants_atoms_e": 0.04, "spin_on_them": 0.99}]}], "rates": {"°C": [100, 200, 300, 400], "log10_rate_constant_cm3_per_molecule_and_s": {"ωB97M-V": [-9.5, -9.5, -9.6, -10.1], "PW6B95-D3(BJ)": [-9.5, -9.5, -9.7, -10.3], "PBE0-D3(BJ)": [-9.5, -9.5, -9.9, -10.6], "r²SCAN-D4": [-9.5, -9.7, -10.5, -11.1], "range": [0.0, 0.2, 0.9, 1.0]}, "ωB97M-V_log10_chance_per_collision": [0.0, 0.0, -0.2, -0.7], "ωB97M-V_limited_at_300_°C_by": "the reactants' meeting, so this is only a ceiling, and the need to line up can make the real rate far lower", "ωB97M-V_tunnelling_factor_at_the_highest_saddle": [1.0, 1.0, 1.0, 1.0]}, "doubts": ["Some of these results are doubtful; see the notes after them."], "notes_on_the_results": {"doubts": ["Its highest saddle lies below the free reactants in electronic energy, where transition-state theory overstates the rate."]}, "run_times": ["search over shapes, conformers and spins, with the learned potential OrbMol-v2, 4 runs (9 to 13 atoms): 25 to 30 s each on 4 vCPUs (AMD EPYC).", "ωB97X-D3(BJ) relaxations and vibrations, and single points in four functionals, in PySCF, 2 runs (9 to 12 atoms): 1,085 to 1,117 s each on 8 vCPUs (AMD EPYC).", "ωB97X-D3(BJ) relaxations and vibrations, and single points in four functionals, in PySCF, 2 runs (10 to 13 atoms): 141 to 320 s each on 4 vCPUs (AMD EPYC).", "search for a reaction's path, with the learned potential OrbMol-v2, 2 runs (22 atoms): 774 to 928 s each on 16 vCPUs (AMD EPYC).", "ωB97X-D3(BJ) single points along a path, in PySCF (22 atoms): 4,609 s on 16 vCPUs (AMD EPYC).", "ωB97X-D3(BJ) saddle search and vibrations, and single points in four functionals, in PySCF (22 atoms): 9,728 s on 16 vCPUs (AMD EPYC).", "ωB97X-D3(BJ) relaxation of a complex, its vibrations, and single points in four functionals, in PySCF, 3 runs (22 atoms): 5,851 to 6,794 s each on 16 vCPUs (AMD EPYC).", "ωB97X-V relaxation of a complex, its vibrations, and single points in four functionals, in PySCF (22 atoms): 5,396 s on 32 vCPUs (AMD EPYC).", "CCSD(T) in a triple-zeta basis, and MP2 in that and a quadruple-zeta one, in PySCF (9 atoms): 5,478 s on 16 vCPUs (AMD EPYC).", "CCSD(T) in a triple-zeta basis, and MP2 in that and a quadruple-zeta one, in PySCF, 2 runs (10 to 13 atoms): 167 to 398 s each on 8 vCPUs (AMD EPYC).", "CCSD(T) in a triple-zeta basis, and MP2 in that and a quadruple-zeta one, in PySCF (12 atoms): 9,727 s on 32 vCPUs (AMD EPYC)."]}